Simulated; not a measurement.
{"formula": "Sr3Ru(CN)3", "space_group": "P6_3/m", "property": "magnetic ground state among collinear orders", "method": {"name": "r²SCAN", "program": "dft", "known_error": "On insulators without a U in our tests, it told rightly whether a magnet has a net moment or is an antiferromagnet in 124 of 135, missed measured ordered moments by 0.4 μB on average, and gave an order to 9 of 22 that really have none. Its competing phases and elements may have used any of our builds. Put on one zero, their energies agreed within 0.13 meV per atom in nine of ten, but about one magnetic run in fifty ended in another state."}, "notes": ["The moments are spins alone, and a site's is that within a sphere whose radius is about 0.4 of its atom's shortest bond."], "caution": "Some of these results are doubtful; see the notes after them.", "values": {"magnetic_order": "antiferromagnetic", "kind_of_order_is_decided_in_this_method": true, "net_moment_μB_per_formula_unit": 0.0, "site_moments_μB": {"Ru": [0.12, -0.12], "C": [0.01, -0.01], "N": [0.04, -0.04]}, "list_of_orders": [{"order": "the ground state's order (spins opposed in all of the Ru–Ru pairs at 5.43 Å and half at 5.81 Å)", "energy_meV_per_magnetic_atom": -13.8}, {"order": "an opposed order", "energy_meV_per_magnetic_atom": -7.7}, {"order": "spins opposed in none of the Ru–Ru pairs at 5.43 Å and 1/3 at 5.81 Å", "energy_meV_per_magnetic_atom": -6.1}, {"order": "spins opposed in none of the Ru–Ru pairs at 5.43 Å and 2/3 at 5.81 Å", "energy_meV_per_magnetic_atom": -5.3}, {"order": "parallel spins", "energy_meV_per_magnetic_atom": 0}]}, "structure": {"cell": {"a": 8.905, "c": 5.43}, "sites": [["Sr", "6h", 0.3666, 0.0682, 0.25], ["Ru", "2c", "1/3", "2/3", 0.25], ["C", "6h", 0.1415, 0.7038, 0.25], ["N", "6h", 0.0266, 0.7426, 0.25]], "relaxed_in": "r²SCAN", "starting_structure": "a guess, made by putting other elements into another crystal's structure, and relaxing or resizing it with learned potentials"}, "ground_state": {"method": "r²SCAN", "program": "dft", "energy_above_hull_meV_per_atom": 0}, "notes_on_the_results": {"notes": ["By their coarse meshes of k-points, the list's energies can be several meV off.", "Spins are opposed in all of the Ru–Ru pairs at 5.43 Å and in half at 5.81 Å. Each spin is spread over several atoms or lies between them. The spin density's absolute value adds up to 1.15 μB per formula unit, and the moments within atomic spheres, without their signs, to 0.26. The state that counts as parallel spins has a net moment of 0.99 μB per formula unit, though part of that state's own spin density is opposed, so that its absolute value adds up to 1.30.", "This is the lowest state found from 13 collinear starts. The list's distances and energies, per Ru, are from rougher runs with fewer k-points, on the structure relaxed from parallel spins. With the full k-points, and relaxed only where that promised a gain, this state lies 13.9 meV per Ru below parallel spins. Relaxing this order promised next to no gain, so its structure is the one to which the parallel start relaxed. Most of the moment lies outside the spheres of the atoms that count as magnetic, so these energies aren't couplings between those atoms' spins. The list leaves out the starts that lost their opposed spins, or that were compared only on other k-points, and some higher states. In the list, the state at 0 is a metal."]}}